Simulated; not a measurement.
{"material": "Pnma La₂TiO₅(001) on I-42d ZnGeP₂(110)", "family": "junctions of semiconductors and insulators", "design": {"substrate": "ZnGeP2", "film": "La2TiO5", "fit": 1}, "method": "One abrupt interface between two stoichiometric slabs in vacuum, at 0 K, with the film strained to the substrate. Indices are on the axes of each space group's standard setting. Each crystal was relaxed beforehand in r²SCAN+rVV10 in VASP. The learned potential PET-MAD ranked its faces and endings, and with D3 chose the arrangement, and but for magnetic metals and some other magnets set the film's thinning and inner displacements and each slab's far face, which DFT holds as they are. r²SCAN+rVV10 in our DFT code (PAW, 480 eV, dipole correction) relaxed up to 6 Å on each side of the interface, and the same atoms of each slab alone, for up to three pairs of endings. The values are those of the pair with the highest work of separation less the cost of its two cuts, which is the potential's less what the bare slabs gain in DFT. Band edges are those of the unstrained bulk crystals in HSE06, plus any spin–orbit shift from r²SCAN in VASP, lined up by the atoms' potentials in each slab's middle, and followed to the interface along any field there.", "check_against_measurements": {"summary": "The valence offsets were compared with published measurements on 103 pairs, whatever face was measured, and the conduction offsets on 40, many of them derived from measured gaps. They were 0.91 and 0.93 eV off (root mean square). Half of the valence offsets were within 0.38 eV, but 19 missed by over 1 eV, and the worst by 3.9 eV. Sorted afterwards, those with a face that is said to be made neutral by a partly filled plane, or with a warning of a field, did no better than predicting no change, and those with a gap of over 6 eV were about 1.2 eV off. The work and the dipole are unchecked. About a fifth of the library was added after this comparison: most of its magnets, ordered alloys and semimetals, every crystal of over 24 atoms, and those with Pr, Nd or a noble gas.", "properties": {"valence offset": {"bar": "missed, with a mean error in a change of 0.92 eV, against a bar of 0.35 and 1.76 for predicting no change", "least_change_taken_as_resolved": "0.95 eV"}, "conduction offset": {"bar": "missed, with a mean error in a change of 0.70 eV, against a bar of 0.35 and 1.42 for predicting no change", "least_change_taken_as_resolved": "0.95 eV"}}}, "known_limit": "Our DFT code often warns that a k-mesh, which is shifted off Γ, lacks the crystal's symmetry. For 107 bulk crystals with that warning, the HSE06 gaps were within 0.1 eV of VASP's. Its effect on the slabs is untested.", "warnings": ["Only those faces of La₂TiO₅ that have small cells were tried, so it may have one of lower energy.", "Nothing tests how far the two crystals would react in time, or whether this interface could be grown. Other faces, endings or oxygen contents can give very different values."], "substrate": {"formula": "ZnGeP2", "space_group": "I-42d", "lattice_lengths_A": [5.432, 5.432, 10.681], "face": "(110)", "cells_in_the_ending": 1, "outer_planes_before_relaxing": "ZnGeP₂, ZnGeP₂ at 1.9 Å", "on_the_relaxed_bare_face": "each element's outermost atom lies at a depth of 0.0 Å for P, 0.7 Å for Zn and 0.7 Å for Ge", "hse06_gap_eV": 1.87, "r2scan_rvv10_gap_without_spin_orbit_coupling_eV": 1.39, "spin_orbit_coupling_included": true, "bare_ionisation_energy_eV": 5.69, "bare_electron_affinity_eV": 3.83}, "film": {"formula": "La2TiO5", "space_group": "Pnma", "lattice_lengths_A": [10.996, 3.919, 11.378], "face": "(001)", "cells_in_the_ending": 1, "outer_planes_before_relaxing": "O, La at 0.3 Å, TiO₂ at 1.0 Å, O at 1.5 Å", "on_the_relaxed_bare_face": "each element's outermost atom lies at a depth of 0.0 Å for O, 0.2 Å for La and 1.0 Å for Ti", "note": "The lattice lengths are the unstrained crystal's, and the bare levels the strained film's.", "hse06_gap_eV": 5.09, "r2scan_rvv10_gap_without_spin_orbit_coupling_eV": 3.82, "spin_orbit_coupling_included": true, "bare_ionisation_energy_eV": 6.07, "bare_electron_affinity_eV": 0.98}, "fit": "2 cells of La₂TiO₅(001) on 2 of ZnGeP₂(110), with [010] along [1-10], in 82.1 Å² and 224 atoms; the film is strained by −2.0% and −2.9% in the plane and +3.0% along its normal", "values": {"valence_offset_eV": -2.75, "conduction_offset_eV": 0.47, "work_of_separation_J_per_m2": 1.27, "shortest_distance_across_A": 1.81, "interface_dipole_eV": -2.38, "alignment": "straddling (type I), with the lower conduction edge in ZnGeP₂ and the higher valence edge in ZnGeP₂"}, "standard_errors": {}, "definitions": {"valence_offset_eV": "The film's valence edge less the substrate's.", "conduction_offset_eV": "The film's conduction edge less the substrate's.", "work_of_separation_J_per_m2": "The energy to part the interface into two relaxed slabs, with the film still strained.", "shortest_distance_across_A": "The shortest distance between an atom of the substrate and one of the film.", "interface_dipole_eV": "How far joining raises the film's levels against the substrate's, from where a common vacuum level puts them."}, "search": ["the learned potential PET-MAD, with D3's dispersion, relaxed 96 placings of 3 pairs of endings, and has a work of separation of 1.30 J/m² for this one", "ZnGeP₂ ends, before relaxing and in one cell of its face, in ZnGeP₂, ZnGeP₂ at 1.9 Å", "La₂TiO₅ ends, before relaxing and in one cell of its face, in O, La at 0.3 Å, TiO₂ at 1.0 Å, O at 1.5 Å"], "other_endings": ["in the same DFT with La₂TiO₅ ending in O, La at 0.5 Å, O at 0.8 Å, TiO at 2.6 Å (the cut goes through a plane of TiO₂, and leaves it partly filled, with O), which ranks 0.48 J/m² behind: valence offset −3.48 eV, conduction offset −0.26 eV, dipole −4.04 eV and work of separation 0.87 J/m², with a bare ionisation energy of 5.14 eV for La₂TiO₅ and O–Ge nearest across (its joined cell's furthest atom, of O, moved 1.59 Å; less sure, for a rearranged joined cell and a rearranged bare slab)", "in the same DFT with La₂TiO₅ ending in La, O at 0.3 Å, TiO₂ at 2.0 Å, O at 2.6 Å, which ranks 1.00 J/m² behind: valence offset +0.21 eV, conduction offset +3.43 eV, dipole −1.00 eV and work of separation 0.38 J/m², with a bare ionisation energy of 4.49 eV for La₂TiO₅ and O–P nearest across (its joined cell's furthest atom, of Ge, moved 0.54 Å)"], "bonding": "shortest distance across 1.81 Å (O–Ge, the film's atom first); contacts within 1.17 times their covalent radii and 0.7 Å of both atoms' shortest: O–Ge 2.4 per nm² at 1.81–1.91 Å, O–Zn 1.2 per nm² at 1.96 Å, La–P 2.4 per nm² at 2.93–2.99 Å, Ti–P 1.2 per nm² at 2.99 Å", "structure": {"cell_A": [[4.486, 6.237, 0.0], [-8.672, 6.237, 0.0], [0.0, 0.0, 60.48]], "symbols": "P Zn Ge P P Zn Ge P P Zn Ge P P Zn Ge P P Zn Ge P P Zn Ge P P Zn Ge P P Zn Ge P P Zn Ge P P Zn Ge P P Zn Ge P P Zn Ge P P Zn Ge P P Zn Ge P P Zn Ge P P Zn Ge P P Zn Ge P P Zn Ge P P Zn Ge P P Zn Ge P P Zn Ge P P Zn Ge P P Zn Ge P P Zn Ge P O La O O Ti O La O O La O Ti O O La O O La O O Ti O La O O La O Ti O O La O O La O O Ti O La O O La O Ti O O La O O La O O Ti O La O O La O Ti O O La O O La O O Ti O La O O La O Ti O O La O O La O O Ti O La O O La O Ti O O La O O La O O Ti O La O O La O Ti O O La O O La O O Ti O La O O La O Ti O O La O", "substrate_atoms": 96, "positions_from_the_learned_potential_A": [[-5.49, 8.64, 7.58], [-1.38, 3.27, 8.29], [-5.65, 6.55, 8.31], [-1.11, 5.59, 7.82], [2.27, 5.44, 9.81], [-6.38, 9.32, 9.72], [4.45, 6.24, 9.81], [0.05, 2.34, 9.87], [-1.04, 5.46, 11.74], [-5.4, 6.23, 11.77], [-1.04, 3.13, 11.77], [-5.34, 8.59, 11.75], [0.05, 2.35, 13.66], [0.0, 0.0, 13.68], [-6.43, 9.36, 13.68], [2.27, 5.44, 13.69], [-5.35, 8.56, 15.58], [-1.05, 3.12, 15.6], [-5.38, 6.24, 15.6], [-1.0, 5.47, 15.61], [2.29, 5.47, 17.5], [-6.43, 9.36, 17.52], [0.0, 0.0, 17.52], [0.03, 2.33, 17.54], [-1.02, 5.44, 19.42], [-5.38, 6.24, 19.44], [-1.05, 3.12, 19.44], [-5.34, 8.59, 19.46], [0.05, 2.35, 21.34], [0.0, 0.0, 21.36], [-6.43, 9.36, 21.36], [2.27, 5.44, 21.38], [-5.35, 8.56, 23.26], [-1.05, 3.12, 23.28], [-5.38, 6.24, 23.28], [-1.0, 5.47, 23.3], [2.35, 5.42, 25.16], [-6.36, 9.29, 25.27], [-8.63, 6.22, 25.23], [0.09, 2.3, 25.18], [-0.94, 5.44, 26.94], [1.25, 6.24, 27.03], [-1.11, 3.15, 26.96], [-5.39, 8.6, 27.35], [-0.34, 2.61, 29.02], [4.05, 6.48, 28.91], [1.81, 3.48, 28.95], [1.85, 5.74, 29.2], [1.09, 8.64, 7.58], [-3.47, 9.51, 8.29], [0.93, 6.55, 8.31], [-7.69, 5.59, 7.82], [-4.31, 5.44, 9.81], [0.19, 9.32, 9.72], [-2.12, 6.24, 9.81], [-2.05, 8.58, 9.87], [-3.13, 11.7, 11.74], [1.18, 6.23, 11.77], [-3.14, 9.37, 11.77], [-3.25, 2.36, 11.75], [-2.05, 8.59, 13.66], [-2.09, 6.24, 13.68], [0.15, 9.36, 13.68], [-4.31, 5.44, 13.69], [1.22, 8.56, 15.58], [-3.14, 9.36, 15.6], [1.2, 6.24, 15.6], [-7.58, 5.47, 15.61], [-4.29, 5.47, 17.5], [0.15, 9.36, 17.52], [-2.09, 6.24, 17.52], [-2.06, 8.56, 17.54], [-3.11, 11.68, 19.42], [1.2, 6.24, 19.44], [-3.14, 9.36, 19.44], [-3.24, 2.35, 19.46], [-2.05, 8.59, 21.34], [-2.09, 6.24, 21.36], [0.15, 9.36, 21.36], [-4.31, 5.44, 21.38], [1.22, 8.56, 23.26], [-3.14, 9.36, 23.28], [1.2, 6.24, 23.28], [-7.58, 5.47, 23.3], [-4.33, 5.52, 25.22], [-4.41, 3.17, 25.16], [-2.13, 6.27, 25.17], [-2.12, 8.6, 25.21], [-3.13, 11.7, 27.24], [-5.3, 6.18, 27.3], [-3.14, 9.33, 27.18], [1.24, 8.55, 26.96], [-1.89, 8.48, 28.99], [-1.96, 6.14, 28.9], [-4.21, 3.06, 28.92], [-4.07, 5.28, 29.17], [-2.56, 4.22, 52.9], [-2.53, 6.55, 52.72], [-4.76, 5.79, 52.01], [-7.44, 7.73, 52.34], [2.14, 3.2, 51.91], [0.82, 4.15, 51.3], [-1.54, 3.48, 50.91], [-1.56, 5.86, 50.71], [-5.77, 8.89, 50.39], [-5.67, 6.45, 50.11], [-3.64, 7.36, 49.17], [-2.22, 6.33, 48.97], [-2.94, 4.49, 48.97], [-0.54, 2.76, 48.75], [1.72, 3.51, 48.28], [-6.86, 7.31, 47.96], [-1.87, 6.09, 47.17], [-1.76, 3.64, 46.87], [0.48, 4.39, 46.37], [-5.84, 8.94, 46.13], [-6.56, 7.09, 46.1], [-5.16, 6.14, 45.62], [-2.93, 6.86, 45.02], [-2.93, 4.48, 44.88], [-7.27, 7.6, 44.4], [1.41, 3.74, 44.26], [-0.83, 3.02, 43.65], [-2.22, 3.97, 43.18], [-1.51, 5.83, 43.14], [-3.85, 7.52, 42.91], [-6.1, 6.76, 42.41], [-6.21, 9.21, 42.12], [-2.48, 4.15, 41.31], [-2.59, 6.59, 41.0], [-4.83, 5.84, 40.5], [-7.17, 7.53, 40.28], [2.22, 3.15, 40.24], [0.82, 4.09, 39.76], [-1.41, 3.37, 39.17], [-1.41, 5.75, 39.02], [-5.74, 8.87, 38.55], [-5.75, 6.49, 38.4], [-3.51, 7.21, 37.81], [-2.12, 6.27, 37.32], [-2.84, 4.41, 37.29], [-0.49, 2.71, 37.06], [1.75, 3.48, 36.56], [-6.81, 7.26, 36.26], [-1.81, 6.04, 35.44], [-1.73, 3.61, 35.12], [0.49, 4.36, 34.69], [-5.81, 8.92, 34.5], [-6.42, 7.04, 34.47], [-4.96, 6.07, 34.26], [-2.89, 6.83, 33.22], [-3.05, 4.41, 32.72], [-7.17, 7.55, 32.8], [1.48, 3.67, 32.63], [-0.9, 2.98, 32.22], [-2.08, 3.9, 31.29], [-1.16, 5.6, 30.94], [-4.1, 7.74, 31.66], [-6.05, 6.66, 30.82], [-6.23, 9.1, 30.52], [-0.32, 7.34, 52.9], [-4.77, 3.43, 52.72], [-2.52, 8.91, 52.01], [-5.2, 10.85, 52.34], [-0.1, 0.08, 51.91], [-1.43, 1.03, 51.3], [0.71, 6.6, 50.91], [-3.8, 2.74, 50.71], [-8.01, 5.77, 50.39], [-3.43, 9.57, 50.11], [-5.89, 4.24, 49.17], [-4.47, 3.21, 48.97], [-0.69, 7.61, 48.97], [1.7, 5.88, 48.75], [-0.53, 0.39, 48.28], [-4.62, 10.43, 47.96], [-4.11, 2.97, 47.17], [0.48, 6.76, 46.87], [-1.76, 1.27, 46.37], [-8.09, 5.82, 46.13], [-4.31, 10.21, 46.1], [-2.92, 9.26, 45.62], [-5.17, 3.74, 45.02], [-0.69, 7.6, 44.88], [-5.03, 10.72, 44.4], [-0.83, 0.62, 44.26], [1.41, 6.14, 43.65], [0.02, 7.09, 43.18], [-3.75, 2.71, 43.14], [-6.1, 4.4, 42.91], [-3.85, 9.88, 42.41], [-8.45, 6.09, 42.12], [-0.23, 7.27, 41.31], [-4.83, 3.48, 41.0], [-2.59, 8.96, 40.5], [-4.93, 10.65, 40.28], [-0.03, 0.03, 40.24], [3.06, 7.21, 39.76], [0.83, 6.49, 39.17], [-3.65, 2.63, 39.02], [-7.99, 5.75, 38.55], [-3.51, 9.61, 38.4], [-1.27, 10.33, 37.81], [-4.36, 3.15, 37.32], [-0.59, 7.53, 37.29], [1.75, 5.83, 37.06], [-0.49, 0.36, 36.56], [-4.57, 10.38, 36.26], [-4.05, 2.92, 35.45], [0.53, 6.73, 35.09], [-1.69, 1.24, 34.71], [-3.41, 11.91, 34.46], [-4.22, 10.1, 34.47], [-2.84, 8.99, 34.33], [-0.85, 10.05, 33.5], [-0.67, 7.72, 32.74], [-4.95, 10.63, 32.77], [-0.71, 0.52, 32.59], [1.37, 6.15, 32.42], [0.21, 6.93, 31.35], [1.03, 8.64, 30.55], [-1.85, 10.71, 31.68], [-3.83, 9.89, 30.76], [-8.3, 6.04, 30.63]], "relaxed_positions_A": [[-5.49, 8.64, 7.58], [-1.38, 3.27, 8.29], [-5.65, 6.55, 8.31], [-1.11, 5.59, 7.82], [2.27, 5.44, 9.81], [-6.38, 9.32, 9.72], [4.45, 6.24, 9.81], [0.05, 2.34, 9.87], [-1.04, 5.46, 11.74], [-5.4, 6.23, 11.77], [-1.04, 3.13, 11.77], [-5.34, 8.59, 11.75], [0.05, 2.35, 13.66], [0.0, 0.0, 13.68], [-6.43, 9.36, 13.68], [2.27, 5.44, 13.69], [-5.35, 8.56, 15.58], [-1.05, 3.12, 15.6], [-5.38, 6.24, 15.6], [-1.0, 5.47, 15.61], [2.29, 5.47, 17.5], [-6.43, 9.36, 17.52], [0.0, 0.0, 17.52], [0.03, 2.33, 17.54], [-1.02, 5.44, 19.42], [-5.38, 6.24, 19.44], [-1.05, 3.12, 19.44], [-5.34, 8.59, 19.46], [0.05, 2.35, 21.34], [0.0, 0.0, 21.36], [-6.43, 9.36, 21.36], [2.27, 5.44, 21.38], [-5.35, 8.56, 23.26], [-1.05, 3.12, 23.28], [-5.38, 6.24, 23.28], [-1.0, 5.47, 23.3], [2.36, 5.42, 25.16], [-6.36, 9.3, 25.26], [-8.62, 6.21, 25.23], [0.09, 2.3, 25.18], [-0.92, 5.43, 26.9], [1.27, 6.25, 27.02], [-1.1, 3.14, 26.97], [-5.4, 8.61, 27.35], [-0.32, 2.61, 29.04], [4.04, 6.48, 28.93], [1.83, 3.49, 28.97], [1.83, 5.75, 29.21], [1.09, 8.64, 7.58], [-3.47, 9.51, 8.29], [0.93, 6.55, 8.31], [-7.69, 5.59, 7.82], [-4.31, 5.44, 9.81], [0.19, 9.32, 9.72], [-2.12, 6.24, 9.81], [-2.05, 8.58, 9.87], [-3.13, 11.7, 11.74], [1.18, 6.23, 11.77], [-3.14, 9.37, 11.77], [-3.25, 2.36, 11.75], [-2.05, 8.59, 13.66], [-2.09, 6.24, 13.68], [0.15, 9.36, 13.68], [-4.31, 5.44, 13.69], [1.22, 8.56, 15.58], [-3.14, 9.36, 15.6], [1.2, 6.24, 15.6], [-7.58, 5.47, 15.61], [-4.29, 5.47, 17.5], [0.15, 9.36, 17.52], [-2.09, 6.24, 17.52], [-2.06, 8.56, 17.54], [-3.11, 11.68, 19.42], [1.2, 6.24, 19.44], [-3.14, 9.36, 19.44], [-3.24, 2.35, 19.46], [-2.05, 8.59, 21.34], [-2.09, 6.24, 21.36], [0.15, 9.36, 21.36], [-4.31, 5.44, 21.38], [1.22, 8.56, 23.26], [-3.14, 9.36, 23.28], [1.2, 6.24, 23.28], [-7.58, 5.47, 23.3], [-4.34, 5.52, 25.22], [-4.41, 3.17, 25.16], [-2.14, 6.27, 25.16], [-2.12, 8.6, 25.22], [-3.13, 11.71, 27.26], [-5.31, 6.19, 27.29], [-3.14, 9.34, 27.2], [1.24, 8.56, 26.98], [-1.88, 8.48, 29.03], [-2.04, 6.18, 28.74], [-4.2, 3.06, 28.94], [-4.08, 5.29, 29.2], [-2.57, 4.22, 52.95], [-2.54, 6.55, 52.77], [-4.77, 5.79, 52.06], [-7.45, 7.73, 52.39], [2.13, 3.2, 51.96], [0.81, 4.15, 51.35], [-1.54, 3.48, 50.96], [-1.57, 5.86, 50.76], [-5.78, 8.89, 50.44], [-5.68, 6.45, 50.16], [-3.65, 7.36, 49.22], [-2.23, 6.33, 49.02], [-2.95, 4.49, 49.02], [-0.55, 2.76, 48.8], [1.71, 3.51, 48.33], [-6.87, 7.31, 48.01], [-1.88, 6.09, 47.22], [-1.77, 3.64, 46.92], [0.47, 4.39, 46.42], [-5.85, 8.94, 46.18], [-6.57, 7.09, 46.15], [-5.17, 6.14, 45.67], [-2.94, 6.86, 45.07], [-2.94, 4.48, 44.93], [-7.28, 7.6, 44.45], [1.4, 3.74, 44.31], [-0.84, 3.02, 43.7], [-2.23, 3.97, 43.22], [-1.52, 5.83, 43.19], [-3.86, 7.52, 42.96], [-6.11, 6.76, 42.46], [-6.22, 9.21, 42.16], [-2.48, 4.15, 41.36], [-2.59, 6.6, 41.05], [-4.84, 5.84, 40.55], [-7.18, 7.53, 40.33], [2.21, 3.15, 40.29], [0.81, 4.09, 39.81], [-1.42, 3.37, 39.22], [-1.42, 5.75, 39.07], [-5.75, 8.87, 38.6], [-5.76, 6.49, 38.45], [-3.52, 7.21, 37.86], [-2.13, 6.27, 37.37], [-2.85, 4.41, 37.34], [-0.5, 2.71, 37.11], [1.74, 3.48, 36.61], [-6.82, 7.27, 36.31], [-1.82, 6.04, 35.48], [-1.75, 3.61, 35.16], [0.47, 4.37, 34.73], [-5.85, 8.93, 34.54], [-6.43, 7.05, 34.51], [-4.95, 6.11, 34.28], [-2.86, 6.79, 33.23], [-3.07, 4.37, 32.79], [-7.19, 7.56, 32.84], [1.45, 3.68, 32.66], [-0.93, 2.96, 32.27], [-2.1, 3.9, 31.36], [-1.16, 5.58, 31.14], [-4.1, 7.72, 31.7], [-6.06, 6.67, 30.86], [-6.21, 9.12, 30.55], [-0.33, 7.34, 52.95], [-4.78, 3.43, 52.77], [-2.53, 8.91, 52.06], [-5.21, 10.85, 52.39], [-0.11, 0.08, 51.96], [-1.43, 1.03, 51.35], [0.7, 6.6, 50.96], [-3.81, 2.74, 50.76], [-8.02, 5.77, 50.44], [-3.44, 9.57, 50.16], [-5.9, 4.24, 49.22], [-4.48, 3.21, 49.02], [-0.7, 7.61, 49.02], [1.69, 5.88, 48.8], [-0.54, 0.39, 48.33], [-4.63, 10.43, 48.01], [-4.12, 2.97, 47.22], [0.47, 6.76, 46.92], [-1.77, 1.28, 46.42], [-8.09, 5.82, 46.18], [-4.32, 10.21, 46.15], [-2.93, 9.26, 45.67], [-5.18, 3.74, 45.07], [-0.7, 7.6, 44.93], [-5.03, 10.72, 44.45], [-0.84, 0.63, 44.31], [1.4, 6.14, 43.7], [0.01, 7.09, 43.22], [-3.76, 2.71, 43.19], [-6.11, 4.4, 42.96], [-3.86, 9.88, 42.46], [-8.46, 6.09, 42.16], [-0.24, 7.27, 41.36], [-4.84, 3.48, 41.05], [-2.6, 8.96, 40.55], [-4.94, 10.65, 40.33], [-0.03, 0.03, 40.29], [3.06, 7.21, 39.81], [0.82, 6.49, 39.22], [-3.66, 2.63, 39.07], [-8.0, 5.75, 38.6], [-3.52, 9.61, 38.45], [-1.28, 10.33, 37.86], [-4.37, 3.15, 37.37], [-0.6, 7.53, 37.34], [1.74, 5.83, 37.11], [-0.5, 0.36, 36.61], [-4.58, 10.38, 36.31], [-4.07, 2.92, 35.5], [0.52, 6.73, 35.13], [-1.69, 1.23, 34.76], [-3.36, 11.87, 34.48], [-4.25, 10.09, 34.51], [-2.88, 8.97, 34.32], [-0.89, 10.09, 33.6], [-0.65, 7.77, 32.79], [-4.98, 10.64, 32.82], [-0.71, 0.51, 32.64], [1.36, 6.18, 32.47], [0.19, 6.94, 31.41], [1.04, 8.65, 30.57], [-1.84, 10.73, 31.72], [-3.81, 9.87, 30.84], [-8.32, 6.02, 30.66]], "largest_force_eV_per_A": 0.058}, "run_times": ["structure search with the learned potential PET-MAD and D3 (224 atoms): 724 s on 16 vCPUs (Intel Xeon).", "r²SCAN+rVV10 potentials and edges of a bulk crystal in our DFT code, 2 runs (8 to 32 atoms): 5 to 9 s each on 16 vCPUs (AMD EPYC).", "HSE06 band edges of a bulk crystal in our DFT code (8 atoms): 21 s on 16 vCPUs (AMD EPYC).", "HSE06 band edges of a bulk crystal in our DFT code (32 atoms): 17 s on 60 vCPUs (AMD EPYC).", "r²SCAN+rVV10 relaxation of a slab in our DFT code, 7 runs (96 to 224 atoms): 122 to 2,243 s each on 16 vCPUs (AMD EPYC, Intel Xeon).", "r²SCAN+rVV10 single point of a slab in our DFT code, 7 runs (96 to 224 atoms): 47 to 962 s each on 16 vCPUs (AMD EPYC, Intel Xeon)."]}